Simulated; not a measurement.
{"formula": "Sr3Pd2O6", "space_group": "C2/c", "property": "lattice thermal conductivity", "of": {"temperature_K": 600}, "method": {"name": "the phonons' Boltzmann equation with three-phonon, four-phonon and isotope scattering, and wave-like tunnelling between branches, on forces from r²SCAN", "program": "The DFT code, phono3py 4.13 and FourPhonon 1.3, with our own scripts for the force constants", "known_error": "In our test of r²SCAN near 300 K on 44 crystals that are bonded in three dimensions, it lay typically 13% above single crystals' measured values and 50% above polycrystals', and one in ten was off by a factor of 2."}, "notes": ["The crystal is taken as perfectly ordered, and any mixing of its elements on one kind of site, as in a solid solution, would usually lower the conductivity, and greatly if their masses differ widely.", "The conductivity is a mean over directions, for the perfect lattice as it is at 0 K, whether or not that survives to this temperature.", "The force constants were fitted to the forces in 70 randomly displaced supercells, with Born charges found by perturbation theory with r²SCAN.", "The strongest bonds set the cubic forces' share, which says little of a loosely held atom.", "The carriers' medians are weighted by the heat that each mode carries, and that of the free path needn't be the product of the other two. These medians follow whichever modes still carry the heat, so more scattering can raise them.", "Branches are counted from the lowest at each wavevector.", "The phonons' mesh has 250 wavevectors, and a listed mode's share of the heat is that of all its equivalent wavevectors together. The modes nearest Γ also stand for the longer waves that the mesh misses, so their shares, and those of the lowest frequencies, depend on the mesh.", "Tunnelling between branches is in the conductivity, and is left out of the shares of the heat and of the medians.", "An element's sites are numbered in the order in which the structure lists them.", "Wavevectors q are in the reciprocal axes of the conventional cell.", "The remaining notes are on the crystal's structure and ground state.", "In our tests on compounds of Rh, Ir, Pd, Pt or Au with oxygen or a halogen, the gap in r²SCAN was typically 30 to 50% narrower than HSE06's, which may itself be too wide."], "values": {"conductivity_W_per_m_K": 2.6, "conductivity_by_axis_W_per_m_K": {"a": 2.9, "b": 1.9, "c": 3.0}, "principal_conductivities_W_per_m_K": [1.9, 2.4, 3.5], "isotopically_pure_conductivity_W_per_m_K": 2.6, "conductivity_in_100_nm_grains_W_per_m_K": 2.2, "conductivity_by_axis_within_one_100_nm_grain_W_per_m_K": {"a": 2.5, "b": 1.6, "c": 2.5}, "frequency_below_which_heat_is_carried_in_100_nm_grains_cm-1": {"50%": 69, "90%": 190}, "percent_of_heat_by_the_lowest_three_branches_in_100_nm_grains": 68, "lattice_thermal_diffusivity_mm2_per_s": 0.94, "isochoric_heat_capacity_MJ_per_m3_K": 2.78, "heat_carriers": {"median_free_path_nm": 13, "median_speed_km_per_s": 2.8, "median_lifetime_ps": 4.5, "percent_of_heat_capacity_that_carries_half_the_heat": 0.87}, "frequency_below_which_heat_is_carried_cm-1": {"50%": 63, "90%": 170}, "percent_of_heat_by_frequency_cm-1": {"0 to 50": 34, "50 to 100": 44, "100 to 150": 9, "150 to 200": 5, "200 to 250": 1, "250 to 300": 3, "over 300": 4}, "percent_of_heat_by_branch": {"1": 23, "2": 27, "3": 23, "4": 4, "5": 1, "6": 1, "7 to 66": 20}, "modes_that_carry_the_most_heat": [{"branch": 3, "at": "q = (1/5, 0, 0)", "equivalent_wavevectors": 2, "frequency_cm-1": 37, "speed_km_per_s": 5.1, "lifetime_ps": 15, "percent_of_heat": 3.1}, {"branch": 2, "at": "q = (1/5, 1/5, 0)", "equivalent_wavevectors": 4, "frequency_cm-1": 31, "speed_km_per_s": 3.1, "lifetime_ps": 17, "percent_of_heat": 2.4}, {"branch": 3, "at": "q = (1/5, 1/5, 0)", "equivalent_wavevectors": 4, "frequency_cm-1": 51, "speed_km_per_s": 4.9, "lifetime_ps": 7.2, "percent_of_heat": 2.4}, {"branch": 3, "at": "q = (0, 1/5, 1/5)", "equivalent_wavevectors": 4, "frequency_cm-1": 63, "speed_km_per_s": 4.9, "lifetime_ps": 5.6, "percent_of_heat": 2.4}, {"branch": 3, "at": "q = (0, 1/5, 0)", "equivalent_wavevectors": 2, "frequency_cm-1": 34, "speed_km_per_s": 5.0, "lifetime_ps": 13, "percent_of_heat": 2.4}, {"branch": 3, "at": "q = (0, 0, 1/5)", "equivalent_wavevectors": 2, "frequency_cm-1": 54, "speed_km_per_s": 5.2, "lifetime_ps": 6.9, "percent_of_heat": 2.2}, {"branch": 2, "at": "q = (0, 0, 1/5)", "equivalent_wavevectors": 2, "frequency_cm-1": 33, "speed_km_per_s": 3.3, "lifetime_ps": 16, "percent_of_heat": 2.1}, {"branch": 2, "at": "q = (1/5, 0, 0)", "equivalent_wavevectors": 2, "frequency_cm-1": 23, "speed_km_per_s": 3.4, "lifetime_ps": 23, "percent_of_heat": 2.1}], "heat_capacity_weighted_anharmonic_linewidth_percent_of_frequency": 3.3, "cubic_forces_at_classical_thermal_displacements_percent_of_harmonic": 22, "four_phonon_percent_of_heat_carrying_phonons_scattering": 10, "tunnelling_percent_of_conductivity": 17}, "structure": {"cell": {"a": 9.382, "b": 9.823, "c": 6.738, "beta": 90.57}, "sites": [["Sr", "4e", 0, 0.0964, 0.25], ["Sr", "8f", 0.1849, 0.4254, 0.3735], ["Pd", "4c", 0.25, 0.25, 0], ["Pd", "4e", 0, 0.6836, 0.25], ["O", "8f", 0.0555, 0.331, 0.0436], ["O", "8f", 0.1532, 0.07, 0.933], ["O", "8f", 0.2168, 0.3158, 0.7187]], "relaxed_in": "r²SCAN", "starting_structure": "a guess, made by putting other elements into another crystal's structure, and relaxing or resizing it with learned potentials"}, "ground_state": {"method": "r²SCAN", "program": "dft", "energy_above_hull_meV_per_atom": 0, "magnetic_order": "none"}, "notes_on_the_results": {"notes": ["The direction of the lowest principal value lies along b.", "The conductivity would be 9% higher without four-phonon scattering, and unchanged in the relaxation-time approximation.", "Our own correction for the longest sound waves, which phono3py's mesh samples poorly, gives 12% of the conductivity.", "The grains' walls are taken to scatter every phonon. The conductivity in grains includes 0.46 W/(m K) of tunnelling, which was calculated again with the walls' scattering added to the modes' widths. The values by axis within one grain include tunnelling.", "Tunnelling isn't calculated again for the mean values without four-phonon scattering and with one isotope of each element, but is held at 0.45 W/(m K).", "By the fitted force constants, the lowest optical mode at Γ is 98 cm⁻¹, with 43% of its kinetic energy on Sr (23% on Sr1 and 20% on Sr2), 41% on Pd (41% on Pd2) and 17% on O; and the lowest mode of the waves that double the cell, at q = (1/2, 1/2, 0), is 57 cm⁻¹, with 49% of its kinetic energy on Sr (42% on Sr2), 37% on Pd (26% on Pd2 and 12% on Pd1) and 13% on O. A mode can be low because its atoms are heavy, so these shares needn't show which atom is held most loosely.", "A separate calculation of its harmonic spectrum, by frozen waves, found no imaginary mode at its own wavevectors."]}, "run_times": {"this_property": ["Drawing of randomly displaced supercells: 2 s on 4 vCPUs (AMD EPYC).", "r²SCAN single point, 74 runs: from 8 s (88 atoms, 4 k-points) to 55 s (110 atoms, 12 k-points) on 16 vCPUs (AMD EPYC), summing to 30 min.", "r²SCAN DFPT permittivity and Born charges with their ground state (22 atoms, 48 k-points, further k-points of its own for the field's response): 39 s on 16 vCPUs (AMD EPYC).", "phono3py and FourPhonon, phonon Boltzmann transport with three-phonon scattering and randomly sampled four-phonon processes, after a fit of force constants to given forces (22 atoms, 250 three-phonon q-points): 5.7 min on 16 vCPUs (AMD EPYC).", "Together these used 9.7 vCPU-hours."]}}